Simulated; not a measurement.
{"material": "P6₃/mmc Ru(0001) on F-43m BeSe(111)A", "family": "metals on semiconductors and insulators", "design": {"substrate": "BeSe", "film": "Ru", "fit": 1}, "method": "One abrupt interface between two stoichiometric slabs in vacuum, at 0 K, with the film strained to the substrate. Indices are on the axes of each space group's standard setting. Each crystal was relaxed beforehand in r²SCAN+rVV10 in VASP. The learned potential PET-MAD ranked its faces and endings, and with D3 chose the arrangement, and but for magnetic metals and some other magnets set the film's thinning and inner displacements and each slab's far face, which DFT holds as they are. r²SCAN+rVV10 in our DFT code (PAW, 480 eV, dipole correction) relaxed up to 6 Å on each side of the interface, and the same atoms of each slab alone, for up to three pairs of endings. The values are those of the pair with the highest work of separation less the cost of its two cuts, which is the potential's less what the bare slabs gain in DFT. Band edges are those of the unstrained bulk crystals in HSE06, plus any spin–orbit shift from r²SCAN in VASP, lined up by the atoms' potentials in each slab's middle, and followed to the interface along any field there.", "check_against_measurements": {"summary": "The barriers were compared with published measurements on 249 pairs, whatever face was measured and with a pair's two barriers related by its measured gap, and were 0.45 eV off for electrons and 0.53 for holes (root mean square), with the largest misses on wide gaps. Their differences between two substrates under one metal beat predicting none, though for electrons only narrowly without the gaps of over 5 eV, but those between two metals on one substrate didn't: they were 0.44 eV off against 0.38, though 70% of those measured at 0.2 eV or more had the right sign. The works were compared with those of 62 pairs, mostly from liquid drops on ceramics or glass and then raised by 28% (the median by which the solid metals' calculated surface energies exceed their liquids' measured surface tensions), and were 0.76 J/m² too high on average, most of all on nitrides, SiC and diamond, and their differences were worse than predicting none (1.04 against 0.54 J/m²). The dipole is unchecked. Where two metals' barriers were calculated to differ by 0.65 eV or more, the measured difference was typically a third of that, so a ranking of metals is the calculation's, and may not hold in real contacts. The 25 electron barriers that were calculated at 0.6 eV or less, with 1.5 eV or more for holes, were 0.5 eV too low on average. About a fifth of the library was added after this comparison: most of its magnets, ordered alloys and semimetals, every crystal of over 24 atoms, and those with Pr, Nd or a noble gas. Eleven electron barriers with those metals, seven of them Cr's, were then 0.77 eV off, or 0.43 without Cr on BN, which was 2.2 eV too low. Three more were stopped unfinished.", "properties": {"electron barrier": {"bar": "missed, with an error in a change of substrate of 0.63 eV, against a bar of 0.40 and 1.31 for predicting no change", "least_change_taken_as_resolved": "0.65 eV"}, "hole barrier": {"bar": "missed, with an error in a change of substrate of 0.80 eV, against a bar of 0.40 and 1.71 for predicting no change", "least_change_taken_as_resolved": "0.8 eV"}}, "failed": {"a barrier's change between two metals on one substrate": "an error of 0.44 eV, against a bar of 0.40 and 0.38 for predicting no change", "work of separation": "an error in a change of 1.04 J/m², against a bar of 0.45 and 0.54 for predicting no change"}}, "known_limit": "Against measurements of liquid metals on crystals with a gap, this method's works of separation did worse than predicting no change. They are those of ideal, clean faces, and can be many times the measured ones, above all on diamond, SiC and nitrides. Our DFT code often warns that a k-mesh, which is shifted off Γ, lacks the crystal's symmetry. For 107 bulk crystals with that warning, the HSE06 gaps were within 0.1 eV of VASP's. Its effect on the slabs is untested.", "warnings": ["Nothing tests how far the two crystals would react in time, or whether this interface could be grown. Other faces, endings or oxygen contents can give very different values."], "caution": "Some of these results are doubtful; see the notes after them.", "substrate": {"formula": "BeSe", "space_group": "F-43m", "lattice_lengths_A": [5.156, 5.156, 5.156], "face": "(111)A", "cells_in_the_ending": 4, "outer_planes_before_relaxing": "Be₃, Se₄ at 0.7 Å, Be₄ at 3.0 Å", "on_the_relaxed_bare_face": "each element's outermost atom lies at a depth of 0.0 Å for Be and 0.1 Å for Se", "hse06_gap_eV": 3.34, "r2scan_rvv10_gap_without_spin_orbit_coupling_eV": 3.06, "spin_orbit_coupling_included": true, "bare_ionisation_energy_eV": 5.63, "bare_electron_affinity_eV": 2.29}, "film": {"formula": "Ru", "space_group": "P6_3/mmc", "lattice_lengths_A": [2.699, 2.699, 4.267], "face": "(0001)", "cells_in_the_ending": 1, "outer_planes_before_relaxing": "Ru, Ru at 2.1 Å", "note": "The lattice lengths are the unstrained crystal's, and the bare levels the strained film's.", "bare_work_function_eV": 5.05}, "fit": "7 cells of Ru(0001) on 4 of BeSe(111)A, with [1-540] along [10-1], in 46.0 Å² and 106 atoms; the film is strained by +2.1% and +2.1% in the plane and −0.9% along its normal", "values": {"electron_barrier_eV": 1.26, "hole_barrier_eV": 2.08, "work_of_separation_J_per_m2": 1.66, "shortest_distance_across_A": 2.28, "interface_dipole_eV": 1.5}, "standard_errors": {}, "definitions": {"electron_barrier_eV": "The substrate's conduction edge less the Fermi level.", "hole_barrier_eV": "The Fermi level less the substrate's valence edge.", "work_of_separation_J_per_m2": "The energy to part the interface into two relaxed slabs, with the film still strained.", "shortest_distance_across_A": "The shortest distance between an atom of the substrate and one of the film.", "interface_dipole_eV": "How far joining raises the film's levels against the substrate's, from where a common vacuum level puts them."}, "search": ["the learned potential PET-MAD, with D3's dispersion, relaxed 32 placings of 2 pairs of endings, and has a work of separation of 1.80 J/m² for this one", "BeSe(111)A is made neutral by a partly filled outer plane, and ends, before relaxing and in 4 cells of its face, in Be₃, Se₄ at 0.7 Å, Be₄ at 3.0 Å", "Ru ends, before relaxing and in one cell of its face, in Ru, Ru at 2.1 Å"], "other_endings": ["in the same DFT with BeSe ending in Se, Be₄ at 2.2 Å, Se₄ at 3.0 Å, which ranks 0.53 J/m² behind: electron barrier 2.00 eV, hole barrier 1.34 eV, dipole −0.44 eV and work of separation 1.52 J/m², with a bare ionisation energy of 6.83 eV for BeSe and Ru–Se nearest across (its joined cell's furthest atom, of Se, moved 2.31 Å; less sure, for a rearranged joined cell and a rearranged bare slab)"], "bonding": "shortest distance across 2.28 Å (Ru–Be, the film's atom first); contacts within 1.17 times their covalent radii and 0.7 Å of both atoms' shortest: Ru–Be 19.5 per nm² at 2.28–2.68 Å, Ru–Se 15.2 per nm² at 2.60–2.86 Å", "structure": {"cell_A": [[7.291, 0.0, 0.0], [3.645, 6.314, 0.0], [0.0, 0.0, 48.0]], "symbols": "Be Se Se Se Se Be Be Be Be Se Se Se Se Be Be Be Be Se Se Se Se Be Be Be Be Se Se Se Se Be Be Be Be Se Se Se Se Be Be Be Be Se Se Se Se Be Be Be Be Se Se Se Se Be Be Be Be Se Se Se Se Be Be Be Ru Ru Ru Ru Ru Ru Ru Ru Ru Ru Ru Ru Ru Ru Ru Ru Ru Ru Ru Ru Ru Ru Ru Ru Ru Ru Ru Ru Ru Ru Ru Ru Ru Ru Ru Ru Ru Ru Ru Ru Ru Ru", "substrate_atoms": 64, "positions_from_the_learned_potential_A": [[1.83, 3.15, 7.04], [1.83, 1.05, 7.14], [3.64, 4.2, 7.14], [5.47, 1.05, 7.1], [7.3, 4.2, 7.14], [9.11, 5.4, 8.01], [7.17, 2.03, 8.0], [5.47, 5.26, 8.08], [3.77, 2.03, 8.01], [3.65, 2.1, 10.24], [5.47, 5.26, 10.25], [7.29, 2.1, 10.23], [9.12, 5.26, 10.24], [7.27, 0.01, 10.98], [1.82, 3.16, 10.97], [3.67, 0.01, 10.98], [5.47, 3.13, 10.98], [5.47, 3.16, 13.2], [7.29, 6.31, 13.2], [9.11, 3.16, 13.2], [0.0, 0.0, 13.2], [1.82, 1.05, 13.95], [3.65, 4.21, 13.95], [5.47, 1.05, 13.95], [7.29, 4.21, 13.95], [7.29, 4.21, 16.18], [5.47, 1.05, 16.18], [3.65, 4.21, 16.18], [1.82, 1.05, 16.18], [3.65, 2.1, 16.92], [5.47, 5.26, 16.92], [7.29, 2.1, 16.92], [9.11, 5.26, 16.92], [9.11, 5.26, 19.15], [7.29, 2.1, 19.15], [5.47, 5.26, 19.15], [3.65, 2.1, 19.15], [5.47, 3.16, 19.9], [7.29, 6.31, 19.9], [9.11, 3.16, 19.9], [0.0, 0.0, 19.9], [7.29, -0.0, 22.13], [1.82, 3.16, 22.13], [3.65, -0.0, 22.13], [5.47, 3.16, 22.13], [7.29, 4.21, 22.88], [5.47, 1.05, 22.88], [3.65, 4.21, 22.88], [1.82, 1.05, 22.88], [1.83, 1.06, 25.11], [3.61, 4.2, 25.11], [5.48, 1.05, 25.14], [7.31, 4.21, 25.12], [9.11, 5.28, 25.89], [7.3, 2.11, 25.84], [5.46, 5.24, 25.73], [3.66, 2.1, 25.81], [3.64, 2.06, 28.12], [5.24, 5.28, 27.9], [7.27, 2.01, 28.13], [9.08, 5.3, 28.23], [9.05, 3.14, 28.59], [7.0, 6.22, 28.6], [5.68, 3.36, 28.69], [6.44, 6.23, 40.96], [2.27, 1.42, 38.93], [6.44, 6.23, 36.8], [2.26, 1.42, 34.71], [6.43, 6.22, 32.58], [2.3, 1.45, 30.54], [5.92, 3.52, 40.96], [5.4, 5.03, 38.93], [5.92, 3.52, 36.8], [5.4, 5.03, 34.71], [5.9, 3.53, 32.56], [5.39, 5.06, 30.47], [3.84, 5.33, 40.96], [6.96, 0.52, 38.93], [3.84, 5.32, 36.8], [6.97, 0.51, 34.71], [3.85, 5.34, 32.58], [6.95, 0.54, 30.52], [3.32, 2.62, 40.96], [2.79, 4.12, 38.93], [3.31, 2.62, 36.8], [2.8, 4.12, 34.71], [3.31, 2.63, 32.6], [2.75, 4.15, 30.58], [8.52, 4.42, 40.96], [8.0, 5.93, 38.93], [8.52, 4.42, 36.8], [8.0, 5.93, 34.71], [8.5, 4.4, 32.6], [8.06, 5.91, 30.59], [8.0, 1.72, 40.96], [7.48, 3.22, 38.93], [8.0, 1.72, 36.8], [7.47, 3.22, 34.71], [8.0, 1.7, 32.56], [7.48, 3.17, 30.52], [5.4, 0.82, 40.96], [4.88, 2.32, 38.93], [5.4, 0.81, 36.8], [4.88, 2.33, 34.71], [5.42, 0.83, 32.6], [4.81, 2.29, 30.54]], "relaxed_positions_A": [[1.83, 3.15, 7.04], [1.83, 1.05, 7.14], [3.64, 4.2, 7.14], [5.47, 1.05, 7.1], [7.3, 4.2, 7.14], [9.11, 5.4, 8.01], [7.17, 2.03, 8.0], [5.47, 5.26, 8.08], [3.77, 2.03, 8.01], [3.65, 2.1, 10.24], [5.47, 5.26, 10.25], [7.29, 2.1, 10.23], [9.12, 5.26, 10.24], [7.27, 0.01, 10.98], [1.82, 3.16, 10.97], [3.67, 0.01, 10.98], [5.47, 3.13, 10.98], [5.47, 3.16, 13.2], [7.29, 6.31, 13.2], [9.11, 3.16, 13.2], [0.0, 0.0, 13.2], [1.82, 1.05, 13.95], [3.65, 4.21, 13.95], [5.47, 1.05, 13.95], [7.29, 4.21, 13.95], [7.29, 4.21, 16.18], [5.47, 1.05, 16.18], [3.65, 4.21, 16.18], [1.82, 1.05, 16.18], [3.65, 2.1, 16.92], [5.47, 5.26, 16.92], [7.29, 2.1, 16.92], [9.11, 5.26, 16.92], [9.11, 5.26, 19.15], [7.29, 2.1, 19.15], [5.47, 5.26, 19.15], [3.65, 2.1, 19.15], [5.47, 3.16, 19.9], [7.29, 6.31, 19.9], [9.11, 3.16, 19.9], [0.0, 0.0, 19.9], [7.29, 0.0, 22.13], [1.82, 3.16, 22.13], [3.65, 0.0, 22.13], [5.47, 3.16, 22.13], [7.29, 4.21, 22.88], [5.47, 1.05, 22.88], [3.65, 4.21, 22.88], [1.82, 1.05, 22.88], [1.82, 1.06, 25.1], [3.61, 4.2, 25.1], [5.48, 1.06, 25.12], [7.3, 4.21, 25.11], [9.1, 5.29, 25.9], [7.29, 2.12, 25.85], [5.46, 5.25, 25.75], [3.66, 2.1, 25.82], [3.63, 2.05, 28.12], [5.19, 5.29, 27.91], [7.24, 2.0, 28.13], [9.06, 5.29, 28.2], [9.04, 3.14, 28.62], [6.96, 6.21, 28.64], [5.68, 3.38, 28.72], [6.46, 6.23, 40.97], [2.29, 1.42, 38.94], [6.46, 6.23, 36.81], [2.3, 1.41, 34.69], [6.46, 6.22, 32.58], [2.31, 1.47, 30.56], [5.94, 3.52, 40.97], [5.42, 5.03, 38.94], [5.94, 3.52, 36.81], [5.42, 5.03, 34.7], [5.92, 3.54, 32.57], [5.4, 5.08, 30.5], [3.86, 5.33, 40.97], [6.98, 0.52, 38.94], [3.86, 5.33, 36.81], [6.98, 0.51, 34.71], [3.88, 5.34, 32.59], [6.99, 0.53, 30.57], [3.34, 2.62, 40.97], [2.81, 4.13, 38.94], [3.34, 2.62, 36.81], [2.82, 4.13, 34.69], [3.33, 2.63, 32.58], [2.77, 4.13, 30.59], [8.54, 4.43, 40.97], [8.02, 5.93, 38.94], [8.54, 4.42, 36.81], [8.02, 5.94, 34.7], [8.53, 4.4, 32.59], [8.1, 5.91, 30.59], [8.02, 1.72, 40.97], [7.5, 3.22, 38.94], [8.02, 1.72, 36.81], [7.49, 3.22, 34.68], [8.02, 1.7, 32.57], [7.53, 3.15, 30.54], [5.42, 0.82, 40.97], [4.9, 2.32, 38.94], [5.42, 0.82, 36.81], [4.9, 2.32, 34.7], [5.44, 0.82, 32.6], [4.83, 2.27, 30.56]], "largest_force_eV_per_A": 0.016}, "notes_on_the_results": {"warnings": ["BeSe's bare levels, and so the dipole, are those of its partly filled plane, and may be far from a real surface's. So may the line-up, where the crystals hardly bond."]}, "run_times": ["structure search with the learned potential PET-MAD and D3 (106 atoms): 246 s on 16 vCPUs (AMD EPYC).", "r²SCAN+rVV10 potentials and edges of a bulk crystal in our DFT code (2 atoms): 5 s on 16 vCPUs (Intel Xeon).", "HSE06 band edges of a bulk crystal in our DFT code (2 atoms): 9 s on 16 vCPUs (AMD EPYC).", "r²SCAN+rVV10 relaxation of a slab in our DFT code, 5 runs (42 to 106 atoms): 71 to 437 s each on 16 vCPUs (AMD EPYC, Intel Xeon).", "r²SCAN+rVV10 single point of a slab in our DFT code, 5 runs (42 to 106 atoms): 65 to 528 s each on 16 vCPUs (Intel Xeon)."]}